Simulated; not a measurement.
{"series": "Sc2Al (space group P6_3/mmc) with any excess held in solution", "what_changes": "the composition", "about": "These values are gathered from the members' own records, and the series may have further members that aren't given here. A pair of members is compared in the methods that have both. The methods disagree on it if two put it in opposite orders, each by more than any stated margin, and it's otherwise too close to tell if one is within that margin. Signs are counted likewise. A percentage is null where the mean size is within the margin. Agreement between methods doesn't show that they're right.", "quantities": [{"quantity": "the activation energy for carrying Al through the bulk, in the direction where it's least, in eV", "methods_and_checks": ["Plane-wave DFT, on the structures of each member's meta-GGA, which began from a learned potential's search. PBEsol and RPBE are single points. An activation energy is the slope of the net transport's Arrhenius plot at 300 °C, with dilute defects in equilibrium, and includes their formation. In a compound a tracer's can be lower. This method missed its lab check. The main method differed from the measured values of 12 energies of vacancies' formation and migration by 12% on average; 5 elements' activation energies of self-diffusion by 3% on average; 5 elements' diffusion coefficients at high temperatures by a factor of 6.9 on average (all too low); 7 tracers' activation energies in compounds by 27% on average (5 too high); and 4 tracers' diffusion coefficients in compounds by a factor of 110 on average (all too low). Those are in Al, Co, Cu, Mo, MoSi2, Ni2Si, Ni3Al, NiAl, TiAl and W, and we found no firm value for Ru, Rh or Ir. Only the compounds' tracers were outside our limits. Compounds were taken as exactly stoichiometric, though a slight excess of one element can move their energies by more than these misses."], "members": [{"member": "0.2 at.% more Sc"}, {"member": "stoichiometric"}, {"member": "0.2 at.% more Al"}]}, {"quantity": "the activation energy for carrying Sc through the bulk, in the direction where it's least, in eV", "methods_and_checks": ["Plane-wave DFT, on the structures of each member's meta-GGA, which began from a learned potential's search. PBEsol and RPBE are single points. An activation energy is the slope of the net transport's Arrhenius plot at 300 °C, with dilute defects in equilibrium, and includes their formation. In a compound a tracer's can be lower. This method missed its lab check. The main method differed from the measured values of 12 energies of vacancies' formation and migration by 12% on average; 5 elements' activation energies of self-diffusion by 3% on average; 5 elements' diffusion coefficients at high temperatures by a factor of 6.9 on average (all too low); 7 tracers' activation energies in compounds by 27% on average (5 too high); and 4 tracers' diffusion coefficients in compounds by a factor of 110 on average (all too low). Those are in Al, Co, Cu, Mo, MoSi2, Ni2Si, Ni3Al, NiAl, TiAl and W, and we found no firm value for Ru, Rh or Ir. Only the compounds' tracers were outside our limits. Compounds were taken as exactly stoichiometric, though a slight excess of one element can move their energies by more than these misses."], "members": [{"member": "0.2 at.% more Sc"}, {"member": "stoichiometric"}, {"member": "0.2 at.% more Al"}]}, {"quantity": "the activation energy for carrying whole formula units through the bulk, in the direction where it's least, in eV", "methods_and_checks": ["Plane-wave DFT, on the structures of each member's meta-GGA, which began from a learned potential's search. PBEsol and RPBE are single points. An activation energy is the slope of the net transport's Arrhenius plot at 300 °C, with dilute defects in equilibrium, and includes their formation. In a compound a tracer's can be lower. This method missed its lab check. The main method differed from the measured values of 12 energies of vacancies' formation and migration by 12% on average; 5 elements' activation energies of self-diffusion by 3% on average; 5 elements' diffusion coefficients at high temperatures by a factor of 6.9 on average (all too low); 7 tracers' activation energies in compounds by 27% on average (5 too high); and 4 tracers' diffusion coefficients in compounds by a factor of 110 on average (all too low). Those are in Al, Co, Cu, Mo, MoSi2, Ni2Si, Ni3Al, NiAl, TiAl and W, and we found no firm value for Ru, Rh or Ir. Only the compounds' tracers were outside our limits. Compounds were taken as exactly stoichiometric, though a slight excess of one element can move their energies by more than these misses."], "members": [{"member": "0.2 at.% more Sc"}, {"member": "stoichiometric"}, {"member": "0.2 at.% more Al"}]}]}